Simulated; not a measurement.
{"formula": "K2YP2S7", "space_group": "C2", "property": "Bader charges", "method": {"name": "r²SCAN+rVV10, with Bader's analysis of the density", "program": "our DFT code", "known_error": "In our tests on over 100 crystals, our DFT code's and VASP's mean charges of an element differed by 0.01 e in the median, and by about 0.3 e at most, in perchlorates, where our DFT code's match a calculation with all the electrons."}, "notes": ["Sites are numbered by element in the order of the structure's list, and are given only where an element's atoms differ by 0.05 e or more.", "A Bader charge is not an oxidation state: in a salt it's usually smaller, and in an alloy it also counts how the atoms share the space.", "Our own script averages the atoms' charges, and gives any maximum of the density on a bond between two like atoms of a non-metal or metalloid to those atoms.", "The remaining notes are on the crystal's structure and ground state.", "The gap in r²SCAN+rVV10 is typically 20 to 30% too narrow, by our tests."], "caution": "The crystal's structure or ground state is in some doubt; see the notes after the results.", "structure": {"cell": {"a": 22.409, "b": 6.66, "c": 8.455, "beta": 78.21}, "sites": [["K", "4c", 0.0248, 0, 0.2289], ["K", "4c", 0.1934, -0.0332, 0.636], ["Y", "4c", 0.1575, 0.4808, 0.0454], ["P", "4c", 0.032, 0.4971, 0.8815], ["P", "4c", 0.1998, 0.0252, 0.2222], ["S", "4c", 0.019, 0.4965, 0.2855], ["S", "4c", 0.0831, 0.2464, 0.8918], ["S", "4c", 0.0844, 0.7431, 0.8971], ["S", "4c", 0.1446, 0.7836, 0.2867], ["S", "4c", 0.2177, 0.4851, 0.7158], ["S", "4c", 0.1564, 0.2713, 0.3336], ["S", "4c", 0.2183, 0.0901, 0.9785]], "relaxed_in": "r²SCAN+rVV10", "starting_structure": "a guess, made by putting other elements into another crystal's structure, and relaxing or resizing it with learned potentials"}, "values": {"mean_charges_e": {"K": 0.85, "Y": 2.05, "P": 1.52, "S": -0.97}, "charges_of_unlike_sites_e": {"P1": 1.43, "P2": 1.61, "S1": -0.97, "S2": -0.99, "S3": -1.0, "S4": -0.96, "S5": -0.94, "S6": -0.95, "S7": -0.99}, "mean_basin_volumes_Å3": {"K": 21.6, "Y": 14.8, "P": 10.2, "S": 31.3}}, "ground_state": {"method": "r²SCAN+rVV10", "program": "our DFT code", "energy_above_hull_meV_per_atom": 16, "magnetic_order": "none"}, "notes_on_the_results": {"notes": ["The basins leave out 4% of the cell, where the density is under 0.001 electrons per bohr³.", "The remaining notes are on the crystal's structure and ground state.", "The crystal's relaxation moved far from the starting structure.", "The crystal lies 16 meV per atom above another structure of this formula, one built by analogy with a form of K₂NdP₂S₇, in space group P2_1/c."]}, "run_times": {"this_property": ["Our DFT code, r²SCAN+rVV10 single point with Bader charges (24 atoms, 72 k-points): 38 s on 16 vCPUs (Intel Xeon)."]}}